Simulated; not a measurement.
{"reaction": "SnCl4 + HN(CH3)2 → Sn(N(CH3)2)Cl3 + HCl", "what": "Protolysis in the gas: the N(CH3)2 of HN(CH3)2 takes the place of Cl on Sn, and that leaves with its H.", "about": "One reaction of two uncharged molecules in the gas. The first is a precursor for atomic layer or chemical vapour deposition, a fragment of one or the product of its earlier exchanges, and the other a co-reactant, etchant, by-product or radical that it may meet. Such reactions run where doses overlap, and are only analogues of those on a surface. The reaction was listed by rule, so the same pair may react faster in another way, and its molecules may never have been made. Each is taken as a monomer, though some, such as BH3 and many of Al's, dimerise. Formulas show which atoms are joined, and no multiple bonds.", "method": {"program": "PySCF 2.15.1, in Gaussian basis sets with density fitting. Elements beyond Kr have scalar-relativistic core potentials, and lighter ones no relativity.", "search": "The learned potential OrbMol-v2 searched each molecule's shapes, conformers and spins. It sought the path from random guesses with the bonds half made, and by drawing the free molecules together, and followed each saddle down on both sides. Isomers of one complex are taken to interconvert freely.", "structures": "The lowest few forms of each molecule and the lowest path's saddles were relaxed in ωB97X-D3(BJ), in def2-TZVP with def2-SVP on C and H. So were that path's intermediates, and the reactants' complex and the deepest one where the potential binds them by over 34 kJ/mol, in one whole spin. That functional also gave the harmonic vibrations (by finite differences), the dipoles, the Mayer bond orders and the Hirshfeld charges, whose free atoms are spherical, spin-restricted Hartree–Fock ones.", "energies": "Single points on those structures in def2-TZVPD, with no counterpoise correction. ωB97M-V is the main method, and each molecule has the spin that is lowest in it. Open shells are unrestricted, and so is a singlet saddle, pair's complex or molecule with a partly filled d shell, where ωB97X-D3(BJ) finds that lower. Those states were tested for stability only in that functional, from which the others start. The d⁰ molecules of Cr, Ru and Os were tested too, unless a doubt says otherwise, but are taken as open shells only where all four functionals prefer that by 8 kJ/mol or more, since exact exchange favours it. Other singlet molecules are restricted and untested. r²SCAN has no exact exchange, and usually puts barriers too low. Spin–orbit coupling is left out, but for the levels of free O, OH and halogen atoms, which are from separate first-order PBE0 runs in our DFT code.", "CCSD(T)": "On restricted Hartree–Fock orbitals with a frozen core, in def2-TZVPP, plus MP2's change on going to def2-QZVPP. It isn't extrapolated to a complete basis. Transition metals' outer s and p shells, and the d shells of Ga to Br and In to I, are correlated in these valence bases with no counterpoise correction, which overbinds their saddles and complexes (by up to 26 kJ/mol, or 39%, in a few tests in MP2).", "thermal_terms": "Ideal gases at 1 bar, of rigid rotors with unscaled harmonic vibrations, each in one conformer. The entropy of modes under about 100 cm⁻¹ is damped by Grimme's formula. All the methods share these terms.", "rates": "Transition-state theory from the free reactants over each saddle, with Eckart's tunnelling. That is in series with their meeting, as hard spheres 5 Å across, and with the products' parting, by detailed balance with such a meeting (or for a single product, with its falling apart at kT/h). They're forward rates, in the limit of high pressure, with any complex in a steady state. An error of 10 kJ/mol changes one eightfold at 300 °C. The shared entropies' error can be tenfold too, and isn't in the spread."}, "known_errors": ["Against measurements on small molecules, ωB97M-V missed three of our five marks. Its reaction enthalpies are off by 7 kJ/mol on average (8%) in 27 cases with no transition metal, which passed, and by 20 (24%) in 14 with one, which missed. Its 16 rates of abstraction are off threefold on average, which passed. Its 12 other rates are off twentyfold, and their changes between like cases by 106%, which missed. The worst are its only two of transition metals: Ti(NMe2)4 with NH3 is ten million times too slow, for no known reason, and Fe(CO)4 with H2, which changes spin, 20,000 times too fast. Its 20 activation energies are off by 7 kJ/mol (42%), which missed. In that order CCSD(T), which lacks that Ti case, is off by 6%, 16%, elevenfold, eightfold and 21%. Four more cases have no calculated rate. Nearly all the rates are of silanes and germanes, and none is of Mo, W, Ru, Rh or Ir, nor of an exchange between centres, a silylation, an addition to an oxo or a transfer of O.", "In 47 random cases with a rate, most of them small, a separate search from other random starts gave one over ten times higher in 1 (2%), by 300,000 times, and over ten times lower in 2.", "DFT refines only the potential's lowest saddle for a stage, unless that fails. "], "molecules": {"SnCl4": {"spin": "singlet", "reacting_bonds": ["Sn–Cl 2.28 Å, order 1.04"], "charges_e": ["Sn +0.56"], "dipole_D": 0.02, "symmetry_number": 12}, "HN(CH3)2": {"spin": "singlet", "reacting_bonds": ["H–N 1.01 Å, order 0.98"], "dipole_D": 1.07, "symmetry_number": 1}, "Sn(N(CH3)2)Cl3": {"spin": "singlet", "reacting_bonds": ["Sn–N 1.98 Å, order 0.97"], "charges_e": ["Sn +0.58"], "dipole_D": 2.91, "symmetry_number": 1}, "HCl": {"spin": "singlet", "reacting_bonds": ["H–Cl 1.28 Å, order 0.99"], "dipole_D": 1.26, "symmetry_number": 1}}, "reaction_enthalpy_at_298_K_kJ_mol": {"ωB97M-V": 61.2, "PW6B95-D3(BJ)": 65.2, "PBE0-D3(BJ)": 63.1, "r²SCAN-D4": 62.6, "CCSD(T)": 52.8, "range": "12.4 kJ/mol, 20% of their mean size", "signs": "agree"}, "of_which_zero_point_kJ_mol": -13.0, "reaction_entropy_at_298_K_J_mol_K": -5.8, "ωB97M-V_reaction_free_energy_at_1_bar_kJ_mol": {"100 °C": 63.9, "200 °C": 64.9, "300 °C": 65.8, "400 °C": 66.7}, "paths": [{"whole_spin": "singlet", "tries": 216, "path": "The lowest found. A lower one may exist.", "stages": [{"saddle_between": "the reactants' complex and the products' complex, by descents in DFT", "imaginary_mode_cm-1": "134i", "enthalpy_over_the_free_reactants_at_298_K_kJ_mol": {"ωB97M-V": 35.2, "PW6B95-D3(BJ)": 40.7, "PBE0-D3(BJ)": 26.4, "r²SCAN-D4": 22.8, "CCSD(T)": 27.5, "range": "17.9 kJ/mol, 59% of their mean size", "signs": "agree"}, "of_which_zero_point_kJ_mol": -8.9, "entropy_at_298_K_J_mol_K": -158.3, "parting": ["Sn–Cl 3.49 Å, order 0.12", "H–N 1.47 Å, order 0.20"], "forming": ["Sn–N 2.04 Å, order 0.81", "H–Cl 1.42 Å, order 0.76"], "charge_on_the_first_reactants_atoms_e": -0.15, "structure_Å": "Sn 0.00 0.00 0.00; Cl -2.13 0.76 -0.16; Cl 1.56 1.52 -0.64; Cl 0.39 -0.51 2.21; Cl -0.37 -0.35 -3.45; C -0.78 -2.75 -0.66; H -0.65 -3.13 0.37; H -1.79 -2.32 -0.76; H -0.70 -3.60 -1.36; N 0.23 -1.75 -1.02; H -0.06 -1.18 -2.34; C 1.60 -2.26 -0.97; H 1.69 -3.11 -1.67; H 1.88 -2.61 0.04; H 2.30 -1.48 -1.29"}], "lowest_complexes_found": [{"what": "the reactants' complex", "enthalpy_over_the_free_reactants_at_298_K_kJ_mol": {"ωB97M-V": -80.7, "PW6B95-D3(BJ)": -75.4, "PBE0-D3(BJ)": -80.0, "r²SCAN-D4": -82.3, "range": "6.9 kJ/mol, 9% of their mean size", "signs": "agree"}, "entropy_at_298_K_J_mol_K": -163.3, "parting": ["Sn–Cl 2.32 Å, order 0.94", "H–N 1.02 Å, order 0.94"], "forming": ["Sn–N 2.33 Å, order 0.47", "H–Cl 3.00 Å, order 0.00"], "charge_on_the_first_reactants_atoms_e": -0.26}]}], "rates": {"°C": [100, 200, 300, 400], "log10_rate_constant_cm3_per_molecule_and_s": {"ωB97M-V": [-19.8, -18.6, -17.9, -17.4], "PW6B95-D3(BJ)": [-20.5, -19.2, -18.4, -17.8], "PBE0-D3(BJ)": [-18.9, -17.7, -17.1, -16.7], "r²SCAN-D4": [-18.6, -17.4, -16.8, -16.4], "CCSD(T)": [-18.7, -17.8, -17.2, -16.8], "range": [1.9, 1.8, 1.6, 1.4]}, "ωB97M-V_log10_chance_per_collision": [-10.3, -9.2, -8.5, -8.0], "ωB97M-V_limited_at_300_°C_by": "a saddle", "ωB97M-V_tunnelling_factor_at_the_highest_saddle": [1.0, 1.0, 1.0, 1.0]}, "run_times": ["search over shapes, conformers and spins, with the learned potential OrbMol-v2, 4 runs (2 to 13 atoms): 10 to 39 s each on 4 vCPUs (AMD EPYC, Intel Xeon).", "ωB97X-D3(BJ) relaxations and vibrations, and single points in four functionals, in PySCF, 2 runs (5 to 13 atoms): 148 to 1,136 s each on 8 vCPUs (Intel Xeon).", "ωB97X-D3(BJ) relaxations and vibrations, and single points in four functionals, in PySCF, 2 runs (2 to 10 atoms): 8 to 95 s each on 4 vCPUs (AMD EPYC).", "search for a reaction's path, with the learned potential OrbMol-v2, 2 runs (15 atoms): 530 to 853 s each on 16 vCPUs (AMD EPYC).", "ωB97X-D3(BJ) saddle search and vibrations, and single points in four functionals, in PySCF (15 atoms): 3,202 s on 8 vCPUs (AMD EPYC).", "ωB97X-D3(BJ) relaxation of a complex, its vibrations, and single points in four functionals, in PySCF (15 atoms): 1,480 s on 8 vCPUs (AMD EPYC).", "CCSD(T) in a triple-zeta basis, and MP2 in that and a quadruple-zeta one, in PySCF (15 atoms): 3,436 s on 32 vCPUs (AMD EPYC).", "CCSD(T) in a triple-zeta basis, and MP2 in that and a quadruple-zeta one, in PySCF (5 atoms): 290 s on 8 vCPUs (AMD EPYC).", "CCSD(T) in a triple-zeta basis, and MP2 in that and a quadruple-zeta one, in PySCF, 2 runs (2 to 10 atoms): 4 to 91 s each on 4 vCPUs (AMD EPYC).", "CCSD(T) in a triple-zeta basis, and MP2 in that and a quadruple-zeta one, in PySCF (13 atoms): 2,551 s on 16 vCPUs (AMD EPYC)."]}